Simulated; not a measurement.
{"material": "P4/mmm TiAlN₂(001) [rock salt (100)] on P-62m SrAs(10-10)", "family": "metals on semiconductors and insulators", "design": {"substrate": "SrAs", "film": "TiAlN2", "fit": 1}, "method": "One abrupt interface between two stoichiometric slabs in vacuum, at 0 K, with the film strained to the substrate. Indices are on the axes of each space group's standard setting. Each crystal was relaxed beforehand in r²SCAN+rVV10 in VASP. The learned potential PET-MAD ranked its faces and endings, and with D3 chose the arrangement, and but for magnetic metals and some other magnets set the film's thinning and inner displacements and each slab's far face, which DFT holds as they are. r²SCAN+rVV10 in our DFT code (PAW, 480 eV, dipole correction) relaxed up to 6 Å on each side of the interface, and the same atoms of each slab alone, for up to three pairs of endings. The values are those of the pair with the highest work of separation less the cost of its two cuts, which is the potential's less what the bare slabs gain in DFT. Band edges are those of the unstrained bulk crystals in HSE06, plus any spin–orbit shift from r²SCAN in VASP, lined up by the atoms' potentials in each slab's middle, and followed to the interface along any field there.", "check_against_measurements": {"summary": "The barriers were compared with published measurements on 249 pairs, whatever face was measured and with a pair's two barriers related by its measured gap, and were 0.45 eV off for electrons and 0.53 for holes (root mean square), with the largest misses on wide gaps. Their differences between two substrates under one metal beat predicting none, though for electrons only narrowly without the gaps of over 5 eV, but those between two metals on one substrate didn't: they were 0.44 eV off against 0.38, though 70% of those measured at 0.2 eV or more had the right sign. The works were compared with those of 62 pairs, mostly from liquid drops on ceramics or glass and then raised by 28% (the median by which the solid metals' calculated surface energies exceed their liquids' measured surface tensions), and were 0.76 J/m² too high on average, most of all on nitrides, SiC and diamond, and their differences were worse than predicting none (1.04 against 0.54 J/m²). The dipole is unchecked. Where two metals' barriers were calculated to differ by 0.65 eV or more, the measured difference was typically a third of that, so a ranking of metals is the calculation's, and may not hold in real contacts. The 25 electron barriers that were calculated at 0.6 eV or less, with 1.5 eV or more for holes, were 0.5 eV too low on average. About a fifth of the library was added after this comparison: most of its magnets, ordered alloys and semimetals, every crystal of over 24 atoms, and those with Pr, Nd or a noble gas. Eleven electron barriers with those metals, seven of them Cr's, were then 0.77 eV off, or 0.43 without Cr on BN, which was 2.2 eV too low. Three more were stopped unfinished.", "properties": {"electron barrier": {"bar": "missed, with an error in a change of substrate of 0.63 eV, against a bar of 0.40 and 1.31 for predicting no change", "least_change_taken_as_resolved": "0.65 eV"}, "hole barrier": {"bar": "missed, with an error in a change of substrate of 0.80 eV, against a bar of 0.40 and 1.71 for predicting no change", "least_change_taken_as_resolved": "0.8 eV"}}, "failed": {"a barrier's change between two metals on one substrate": "an error of 0.44 eV, against a bar of 0.40 and 0.38 for predicting no change", "work of separation": "an error in a change of 1.04 J/m², against a bar of 0.45 and 0.54 for predicting no change"}}, "known_limit": "Against measurements of liquid metals on crystals with a gap, this method's works of separation did worse than predicting no change. They are those of ideal, clean faces, and can be many times the measured ones, above all on diamond, SiC and nitrides.", "warnings": ["Under this face, TiAlN₂'s ordered cell has planes with unlike shares of Al and Ti, where a random alloy's are alike. So its bare levels and the values belong to this ordering and ending, and needn't be the alloy's.", "TiAlN₂ is a small ordered cell, which stands for a crystal whose mixed atoms are usually disordered.", "Nothing tests how far the two crystals would react in time, or whether this interface could be grown. Other faces, endings or oxygen contents can give very different values."], "caution": "Some of these results are doubtful; see the notes after them.", "substrate": {"formula": "SrAs", "space_group": "P-62m", "lattice_lengths_A": [8.263, 8.263, 6.242], "face": "(10-10)", "cells_in_the_ending": 1, "outer_planes_before_relaxing": "SrAs₂, Sr at 0.3 Å, Sr₂As₂ at 2.5 Å", "on_the_relaxed_bare_face": "each element's outermost atom lies at a depth of 0.0 Å for Sr and 0.0 Å for As", "hse06_gap_eV": 0.57, "r2scan_rvv10_gap_without_spin_orbit_coupling_eV": 0.3, "spin_orbit_coupling_included": true, "bare_ionisation_energy_eV": 3.29, "bare_electron_affinity_eV": 2.72}, "film": {"formula": "TiAlN2", "space_group": "P4/mmm", "lattice_lengths_A": [2.923, 2.923, 4.207], "face": "(001)", "cells_in_the_ending": 1, "outer_planes_before_relaxing": "TiN, AlN at 2.1 Å", "on_the_relaxed_bare_face": "each element's outermost atom lies at a depth of 0.0 Å for N, 0.0 Å for Ti and 2.1 Å for Al", "note": "The lattice lengths are the unstrained crystal's, and the bare levels the strained film's.", "bare_work_function_eV": 1.68}, "fit": "12 cells of TiAlN₂(001) on 2 of SrAs(10-10), with [1-10] along [1-210], in 103.2 Å² and 240 atoms; the film is strained by +0.7% and −0.1% in the plane and +0.1% along its normal", "values": {"electron_barrier_eV": -0.06, "hole_barrier_eV": 0.63, "work_of_separation_J_per_m2": 1.13, "shortest_distance_across_A": 2.6, "interface_dipole_eV": -0.98}, "standard_errors": {"electron_barrier_eV": 0.2, "hole_barrier_eV": 0.2, "interface_dipole_eV": 0.2}, "definitions": {"electron_barrier_eV": "The substrate's conduction edge less the Fermi level.", "hole_barrier_eV": "The Fermi level less the substrate's valence edge.", "work_of_separation_J_per_m2": "The energy to part the interface into two relaxed slabs, with the film still strained.", "shortest_distance_across_A": "The shortest distance between an atom of the substrate and one of the film.", "interface_dipole_eV": "How far joining raises the film's levels against the substrate's, from where a common vacuum level puts them.", "standard_errors": "Rough allowances for tied endings, a field in a slab, charge in r²SCAN's bands or a semimetal's gap on the k-mesh. They aren't statistical, and leave out the method's own error."}, "search": ["the learned potential PET-MAD, with D3's dispersion, relaxed 32 placings of 2 pairs of endings, and has a work of separation of 1.09 J/m² for this one", "SrAs ends, before relaxing and in one cell of its face, in SrAs₂, Sr at 0.3 Å, Sr₂As₂ at 2.5 Å", "TiAlN₂ ends, before relaxing and in one cell of its face, in TiN, AlN at 2.1 Å", "TiAlN₂'s indices are on its ordered cell's axes, and its (001) is the (100) face of its parent rock salt"], "other_endings": ["in the same DFT with TiAlN₂ ending in AlN, TiN at 2.1 Å, which ranks 0.22 J/m² behind: electron barrier −0.11 eV, hole barrier 0.68 eV, dipole +0.01 eV and work of separation 0.91 J/m², with a bare work function of 2.62 eV for TiAlN₂ and Al–As nearest across (its joined cell's furthest atom, of Al, moved 0.36 Å; less sure, for charge in r²SCAN's own bands, a negative barrier and states deep in a bare slab's gap)"], "bonding": "shortest distance across 2.60 Å (Ti–As, the film's atom first); contacts within 1.17 times their covalent radii and 0.7 Å of both atoms' shortest: Ti–As 7.8 per nm² at 2.60–2.92 Å, N–Sr 2.9 per nm² at 2.82–2.96 Å, Ti–Sr 5.8 per nm² at 3.14–3.34 Å", "structure": {"cell_A": [[0.0, 8.263, 0.0], [-12.484, 0.0, 0.0], [0.0, 0.0, 53.76]], "symbols": "Sr As As Sr Sr Sr As As Sr As As Sr Sr As As Sr Sr Sr As As Sr As As Sr Sr As As Sr Sr Sr As As Sr As As Sr Sr As As Sr Sr Sr As As Sr As As Sr Sr As As Sr Sr Sr As As Sr As As Sr Sr As As Sr Sr Sr As As Sr As As Sr Sr As As Sr Sr Sr As As Sr As As Sr Sr As As Sr Sr Sr As As Sr As As Sr Al N Ti N Al N Ti N Al N Ti N Al N Ti N Al N Ti N Al N Ti N Al N Ti N Al N Ti N Al N Ti N Al N Ti N Al N Ti N Al N Ti N Al N Ti N Al N Ti N Al N Ti N Al N Ti N Al N Ti N Al N Ti N Al N Ti N Al N Ti N Al N Ti N Al N Ti N Al N Ti N Al N Ti N Al N Ti N Al N Ti N Al N Ti N Al N Ti N Al N Ti N Al N Ti N Al N Ti N Al N Ti N Al N Ti N Al N Ti N Al N Ti N Al N Ti N", "substrate_atoms": 96, "positions_from_the_learned_potential_A": [[-3.12, 2.33, 7.2], [-1.25, 0.03, 7.29], [-5.0, 0.03, 7.29], [-6.24, 5.6, 7.43], [-6.25, 1.59, 9.64], [-3.12, 7.09, 9.58], [-1.86, 4.14, 9.48], [-4.38, 4.14, 9.49], [-6.24, 5.41, 11.79], [-1.28, 0.0, 11.96], [-4.97, 0.0, 11.96], [-3.12, 2.66, 12.11], [-3.12, 6.8, 14.19], [-1.28, 4.13, 14.34], [-4.97, 4.13, 14.34], [-6.24, 1.28, 14.51], [-6.24, 5.7, 16.73], [-3.12, 2.93, 16.73], [-1.88, 0.0, 16.73], [-4.37, 0.0, 16.73], [-6.24, 1.28, 18.95], [-1.28, 4.13, 19.11], [-4.97, 4.13, 19.11], [-3.12, 6.8, 19.27], [-3.12, 2.66, 21.34], [-1.28, 8.26, 21.5], [-4.97, 8.26, 21.5], [-6.24, 5.41, 21.66], [-6.24, 1.57, 23.89], [-3.12, 7.06, 23.89], [-1.88, 4.13, 23.89], [-4.37, 4.13, 23.89], [-6.24, 5.41, 26.11], [-1.28, 0.0, 26.27], [-4.97, 0.0, 26.27], [-3.12, 2.66, 26.43], [-3.12, 6.8, 28.5], [-1.28, 4.13, 28.66], [-4.97, 4.13, 28.66], [-6.24, 1.28, 28.82], [-6.24, 5.65, 31.03], [-3.13, 2.93, 31.01], [-1.85, 0.03, 31.02], [-4.39, 8.26, 31.03], [-6.25, 1.2, 33.18], [-1.28, 4.2, 33.49], [-4.96, 4.04, 33.41], [-3.1, 6.65, 33.3], [-9.36, 2.33, 7.2], [-7.5, 0.03, 7.29], [-11.24, 0.03, 7.29], [-12.48, 5.6, 7.43], [-0.0, 1.59, 9.64], [-9.36, 7.09, 9.58], [-8.11, 4.14, 9.48], [-10.62, 4.14, 9.49], [0.0, 5.41, 11.79], [-7.52, 0.0, 11.96], [-11.21, 0.0, 11.96], [-9.36, 2.66, 12.11], [-9.36, 6.8, 14.19], [-7.52, 4.13, 14.34], [-11.21, 4.13, 14.34], [0.0, 1.28, 14.51], [0.0, 5.7, 16.73], [-9.36, 2.93, 16.73], [-8.12, 0.0, 16.73], [-10.61, 0.0, 16.73], [0.0, 1.28, 18.95], [-7.52, 4.13, 19.11], [-11.21, 4.13, 19.11], [-9.36, 6.8, 19.27], [-9.36, 2.66, 21.34], [-7.52, 8.26, 21.5], [-11.21, 8.26, 21.5], [0.0, 5.41, 21.66], [0.0, 1.57, 23.89], [-9.36, 7.06, 23.89], [-8.12, 4.13, 23.89], [-10.61, 4.13, 23.89], [0.0, 5.41, 26.11], [-7.52, 0.0, 26.27], [-11.21, 0.0, 26.27], [-9.36, 2.66, 26.43], [-9.36, 6.8, 28.5], [-7.52, 4.13, 28.66], [-11.21, 4.13, 28.66], [0.0, 1.28, 28.82], [-0.0, 5.72, 30.99], [-9.36, 2.92, 31.0], [-8.09, 8.26, 31.03], [-10.63, 0.03, 31.03], [-0.0, 1.36, 33.11], [-7.54, 4.03, 33.41], [-11.21, 4.2, 33.5], [-9.39, 6.63, 33.29], [-4.17, 1.2, 46.47], [-6.26, 1.2, 46.56], [-6.26, 1.2, 44.4], [-4.18, 1.2, 44.4], [-4.18, 1.2, 42.33], [-6.26, 1.2, 42.33], [-6.26, 1.2, 40.26], [-4.17, 1.2, 40.25], [-4.16, 1.24, 38.18], [-6.26, 1.18, 38.2], [-6.26, 1.21, 36.28], [-4.2, 1.21, 36.12], [-6.26, 3.27, 46.47], [-8.34, 3.27, 46.56], [-8.34, 3.26, 44.4], [-6.26, 3.27, 44.4], [-6.26, 3.27, 42.33], [-8.34, 3.27, 42.33], [-8.34, 3.27, 40.25], [-6.26, 3.27, 40.26], [-6.26, 3.33, 38.19], [-8.33, 3.26, 38.18], [-8.3, 3.29, 36.02], [-6.26, 3.25, 36.25], [-4.17, 5.33, 46.47], [-6.26, 5.33, 46.56], [-6.26, 5.33, 44.4], [-4.18, 5.33, 44.4], [-4.18, 5.33, 42.33], [-6.26, 5.33, 42.33], [-6.26, 5.33, 40.26], [-4.18, 5.33, 40.26], [-4.19, 5.3, 38.16], [-6.26, 5.35, 38.17], [-6.26, 5.28, 35.8], [-4.16, 5.36, 36.2], [-6.26, 7.4, 46.47], [-8.34, 7.4, 46.56], [-8.34, 7.4, 44.4], [-6.26, 7.4, 44.4], [-6.26, 7.4, 42.33], [-8.34, 7.4, 42.33], [-8.34, 7.4, 40.25], [-6.26, 7.39, 40.26], [-6.26, 7.34, 38.18], [-8.34, 7.41, 38.18], [-8.32, 7.39, 36.22], [-6.26, 7.4, 36.1], [-8.34, 1.2, 46.47], [-10.42, 1.2, 46.56], [-10.42, 1.2, 44.4], [-8.34, 1.2, 44.4], [-8.34, 1.2, 42.33], [-10.42, 1.2, 42.33], [-10.42, 1.2, 40.25], [-8.34, 1.2, 40.25], [-8.35, 1.24, 38.18], [-10.43, 1.17, 38.16], [-10.39, 1.23, 36.14], [-8.32, 1.21, 36.12], [-10.42, 3.27, 46.47], [-0.02, 3.27, 46.56], [-0.01, 3.26, 44.4], [-10.42, 3.27, 44.4], [-10.42, 3.27, 42.33], [-0.01, 3.27, 42.33], [-0.02, 3.26, 40.25], [-10.42, 3.26, 40.26], [-10.43, 3.28, 38.18], [-0.02, 3.24, 38.16], [-0.01, 3.31, 35.88], [-10.39, 3.23, 36.25], [-8.34, 5.33, 46.47], [-10.42, 5.33, 46.56], [-10.42, 5.33, 44.4], [-8.34, 5.33, 44.4], [-8.34, 5.33, 42.33], [-10.42, 5.33, 42.33], [-10.42, 5.33, 40.25], [-8.34, 5.33, 40.26], [-8.32, 5.3, 38.16], [-10.42, 5.35, 38.19], [-10.46, 5.28, 36.11], [-8.35, 5.36, 36.19], [-10.42, 7.4, 46.47], [-0.02, 7.4, 46.56], [-0.01, 7.4, 44.4], [-10.42, 7.4, 44.4], [-10.42, 7.4, 42.33], [-0.01, 7.4, 42.33], [-0.02, 7.4, 40.24], [-10.42, 7.4, 40.25], [-10.43, 7.38, 38.16], [-0.02, 7.44, 38.15], [-0.02, 7.39, 36.12], [-10.4, 7.38, 36.06], [-0.01, 1.2, 46.47], [-2.1, 1.2, 46.56], [-2.1, 1.2, 44.4], [-0.01, 1.2, 44.4], [-0.01, 1.2, 42.33], [-2.09, 1.2, 42.33], [-2.09, 1.2, 40.25], [-0.01, 1.2, 40.25], [-0.02, 1.24, 38.13], [-2.09, 1.17, 38.16], [-2.12, 1.23, 36.14], [-0.01, 1.21, 35.97], [-2.09, 3.27, 46.47], [-4.18, 3.27, 46.56], [-4.18, 3.26, 44.4], [-2.1, 3.27, 44.4], [-2.09, 3.27, 42.33], [-4.18, 3.27, 42.33], [-4.18, 3.27, 40.25], [-2.09, 3.26, 40.26], [-2.08, 3.27, 38.18], [-4.18, 3.26, 38.18], [-4.21, 3.29, 36.02], [-2.13, 3.23, 36.25], [-0.01, 5.33, 46.47], [-2.1, 5.33, 46.56], [-2.1, 5.33, 44.4], [-0.01, 5.33, 44.4], [-0.01, 5.33, 42.33], [-2.09, 5.33, 42.33], [-2.1, 5.33, 40.25], [-0.01, 5.33, 40.25], [-0.01, 5.29, 38.18], [-2.09, 5.35, 38.18], [-2.05, 5.28, 36.11], [-0.01, 5.35, 36.24], [-2.09, 7.4, 46.47], [-4.18, 7.4, 46.56], [-4.18, 7.4, 44.4], [-2.1, 7.4, 44.4], [-2.09, 7.4, 42.33], [-4.18, 7.4, 42.33], [-4.17, 7.4, 40.25], [-2.09, 7.4, 40.25], [-2.08, 7.38, 38.16], [-4.18, 7.41, 38.18], [-4.2, 7.39, 36.22], [-2.11, 7.38, 36.05]], "relaxed_positions_A": [[-3.12, 2.33, 7.2], [-1.25, 0.03, 7.29], [-5.0, 0.03, 7.29], [-6.24, 5.6, 7.43], [-6.25, 1.59, 9.64], [-3.12, 7.09, 9.58], [-1.86, 4.14, 9.48], [-4.38, 4.14, 9.49], [-6.24, 5.41, 11.79], [-1.28, 0.0, 11.96], [-4.97, 0.0, 11.96], [-3.12, 2.66, 12.11], [-3.12, 6.8, 14.19], [-1.28, 4.13, 14.34], [-4.97, 4.13, 14.34], [-6.24, 1.28, 14.51], [-6.24, 5.7, 16.73], [-3.12, 2.93, 16.73], [-1.88, 0.0, 16.73], [-4.37, 0.0, 16.73], [-6.24, 1.28, 18.95], [-1.28, 4.13, 19.11], [-4.97, 4.13, 19.11], [-3.12, 6.8, 19.27], [-3.12, 2.66, 21.34], [-1.28, 8.26, 21.5], [-4.97, 8.26, 21.5], [-6.24, 5.41, 21.66], [-6.24, 1.57, 23.89], [-3.12, 7.06, 23.89], [-1.88, 4.13, 23.89], [-4.37, 4.13, 23.89], [-6.24, 5.41, 26.11], [-1.28, 0.0, 26.27], [-4.97, 0.0, 26.27], [-3.12, 2.66, 26.43], [-3.12, 6.8, 28.5], [-1.28, 4.13, 28.66], [-4.97, 4.13, 28.66], [-6.24, 1.28, 28.82], [-6.24, 5.6, 31.14], [-3.1, 2.92, 31.06], [-1.85, 0.02, 31.0], [-4.37, 8.24, 31.02], [-6.24, 1.3, 33.13], [-1.31, 4.17, 33.5], [-4.8, 4.01, 33.43], [-3.07, 6.65, 33.32], [-9.36, 2.33, 7.2], [-7.5, 0.03, 7.29], [-11.24, 0.03, 7.29], [-12.48, 5.6, 7.43], [-0.0, 1.59, 9.64], [-9.36, 7.09, 9.58], [-8.11, 4.14, 9.48], [-10.62, 4.14, 9.49], [0.0, 5.41, 11.79], [-7.52, 0.0, 11.96], [-11.21, 0.0, 11.96], [-9.36, 2.66, 12.11], [-9.36, 6.8, 14.19], [-7.52, 4.13, 14.34], [-11.21, 4.13, 14.34], [0.0, 1.28, 14.51], [0.0, 5.7, 16.73], [-9.36, 2.93, 16.73], [-8.12, 0.0, 16.73], [-10.61, 0.0, 16.73], [0.0, 1.28, 18.95], [-7.52, 4.13, 19.11], [-11.21, 4.13, 19.11], [-9.36, 6.8, 19.27], [-9.36, 2.66, 21.34], [-7.52, 8.26, 21.5], [-11.21, 8.26, 21.5], [0.0, 5.41, 21.66], [0.0, 1.57, 23.89], [-9.36, 7.06, 23.89], [-8.12, 4.13, 23.89], [-10.61, 4.13, 23.89], [0.0, 5.41, 26.11], [-7.52, 0.0, 26.27], [-11.21, 0.0, 26.27], [-9.36, 2.66, 26.43], [-9.36, 6.8, 28.5], [-7.52, 4.13, 28.66], [-11.21, 4.13, 28.66], [0.0, 1.28, 28.82], [-0.0, 5.7, 31.04], [-9.39, 2.92, 31.07], [-8.11, 8.24, 31.02], [-10.63, 0.02, 31.0], [-0.01, 1.35, 33.15], [-7.69, 4.01, 33.43], [-11.19, 4.17, 33.5], [-9.42, 6.64, 33.32], [-4.17, 1.21, 46.5], [-6.26, 1.21, 46.59], [-6.25, 1.21, 44.44], [-4.17, 1.21, 44.43], [-4.17, 1.21, 42.36], [-6.25, 1.21, 42.36], [-6.25, 1.21, 40.26], [-4.17, 1.21, 40.27], [-4.16, 1.26, 38.17], [-6.25, 1.21, 38.22], [-6.25, 1.23, 36.27], [-4.2, 1.22, 36.12], [-6.25, 3.28, 46.5], [-8.34, 3.28, 46.59], [-8.34, 3.27, 44.44], [-6.26, 3.27, 44.43], [-6.25, 3.28, 42.36], [-8.34, 3.28, 42.36], [-8.33, 3.28, 40.27], [-6.25, 3.28, 40.29], [-6.25, 3.36, 38.13], [-8.32, 3.28, 38.19], [-8.29, 3.32, 35.86], [-6.25, 3.28, 36.18], [-4.17, 5.34, 46.5], [-6.26, 5.34, 46.59], [-6.25, 5.34, 44.44], [-4.17, 5.34, 44.43], [-4.17, 5.34, 42.36], [-6.25, 5.34, 42.36], [-6.25, 5.35, 40.28], [-4.17, 5.34, 40.28], [-4.21, 5.3, 38.11], [-6.25, 5.36, 38.2], [-6.25, 5.28, 35.62], [-4.17, 5.38, 36.15], [-6.25, 7.41, 46.5], [-8.34, 7.41, 46.59], [-8.34, 7.41, 44.44], [-6.26, 7.41, 44.43], [-6.25, 7.41, 42.36], [-8.34, 7.41, 42.36], [-8.34, 7.41, 40.25], [-6.25, 7.41, 40.28], [-6.25, 7.34, 38.17], [-8.34, 7.42, 38.19], [-8.29, 7.42, 36.18], [-6.25, 7.42, 36.14], [-8.33, 1.21, 46.5], [-10.42, 1.21, 46.59], [-10.42, 1.21, 44.44], [-8.34, 1.21, 44.43], [-8.34, 1.21, 42.36], [-10.42, 1.21, 42.36], [-10.42, 1.2, 40.24], [-8.34, 1.21, 40.27], [-8.35, 1.26, 38.17], [-10.42, 1.17, 38.15], [-10.4, 1.24, 36.09], [-8.31, 1.22, 36.12], [-10.42, 3.28, 46.5], [-0.02, 3.28, 46.59], [-0.01, 3.27, 44.44], [-10.42, 3.27, 44.43], [-10.42, 3.28, 42.36], [-0.01, 3.28, 42.36], [-0.01, 3.26, 40.26], [-10.41, 3.27, 40.26], [-10.41, 3.29, 38.16], [-0.01, 3.25, 38.17], [-0.01, 3.33, 35.84], [-10.38, 3.25, 36.25], [-8.33, 5.34, 46.5], [-10.42, 5.34, 46.59], [-10.42, 5.34, 44.44], [-8.34, 5.34, 44.43], [-8.34, 5.34, 42.36], [-10.42, 5.34, 42.36], [-10.42, 5.35, 40.25], [-8.34, 5.34, 40.28], [-8.3, 5.3, 38.11], [-10.42, 5.36, 38.18], [-10.47, 5.27, 36.05], [-8.34, 5.38, 36.15], [-10.42, 7.41, 46.5], [-0.02, 7.41, 46.59], [-0.01, 7.41, 44.44], [-10.42, 7.41, 44.43], [-10.42, 7.41, 42.36], [-0.01, 7.41, 42.36], [-0.01, 7.42, 40.24], [-10.42, 7.41, 40.28], [-10.42, 7.39, 38.12], [-0.01, 7.45, 38.13], [-0.01, 7.39, 36.06], [-10.39, 7.38, 36.02], [-0.01, 1.21, 46.5], [-2.1, 1.21, 46.59], [-2.09, 1.21, 44.44], [-0.01, 1.21, 44.43], [-0.01, 1.21, 42.36], [-2.09, 1.21, 42.36], [-2.09, 1.2, 40.24], [-0.01, 1.21, 40.28], [-0.01, 1.24, 38.09], [-2.09, 1.17, 38.15], [-2.11, 1.24, 36.09], [-0.01, 1.23, 35.97], [-2.09, 3.28, 46.5], [-4.18, 3.28, 46.59], [-4.17, 3.27, 44.44], [-2.09, 3.27, 44.43], [-2.09, 3.28, 42.36], [-4.17, 3.28, 42.36], [-4.18, 3.28, 40.27], [-2.09, 3.27, 40.26], [-2.1, 3.29, 38.16], [-4.19, 3.28, 38.19], [-4.21, 3.32, 35.86], [-2.13, 3.25, 36.25], [-0.01, 5.34, 46.5], [-2.1, 5.34, 46.59], [-2.09, 5.34, 44.44], [-0.01, 5.34, 44.43], [-0.01, 5.34, 42.36], [-2.09, 5.34, 42.36], [-2.09, 5.35, 40.25], [-0.01, 5.34, 40.26], [-0.01, 5.3, 38.16], [-2.09, 5.36, 38.18], [-2.03, 5.27, 36.05], [-0.01, 5.35, 36.21], [-2.09, 7.41, 46.5], [-4.18, 7.41, 46.59], [-4.17, 7.41, 44.44], [-2.09, 7.41, 44.43], [-2.09, 7.41, 42.36], [-4.17, 7.41, 42.36], [-4.17, 7.41, 40.25], [-2.09, 7.41, 40.28], [-2.09, 7.39, 38.12], [-4.17, 7.42, 38.19], [-4.22, 7.42, 36.18], [-2.12, 7.38, 36.02]], "largest_force_eV_per_A": 0.048}, "notes_on_the_results": {"warnings": ["Alone, the slab of SrAs has states deep in its gap, as a face that isn't fully reconstructed does. Its bare levels, the dipole and the work may therefore be far from a real surface's, and so may the line-up where the crystals hardly bond.", "The Fermi level has reached r²SCAN's own conduction band, whose carriers hold it back, so the barriers are less sure. The edges are read just behind the relaxed atoms.", "A negative barrier's size isn't reliable, since the edges were corrected after the charge had settled, and the k-mesh misses the band's extremum. It means that there is little or no barrier, and that the other is about the gap."]}, "run_times": ["structure search with the learned potential PET-MAD and D3 (240 atoms): 398 s on 16 vCPUs (AMD EPYC).", "r²SCAN+rVV10 potentials and edges of a bulk crystal in our DFT code (12 atoms): 8 s on 16 vCPUs (AMD EPYC).", "HSE06 band edges of a bulk crystal in our DFT code (12 atoms): 22 s on 16 vCPUs (AMD EPYC).", "r²SCAN+rVV10 relaxation of a slab in our DFT code, 5 runs (96 to 240 atoms): 108 to 1,751 s each on 16 vCPUs (AMD EPYC, Intel Xeon).", "r²SCAN+rVV10 single point of a slab in our DFT code, 2 runs (240 atoms): 640 to 785 s each on 60 vCPUs (Intel Xeon).", "r²SCAN+rVV10 single point of a slab in our DFT code, 3 runs (96 to 144 atoms): 111 to 227 s each on 16 vCPUs (AMD EPYC)."]}